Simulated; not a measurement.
{"formula": "Ti3VIr2", "space_group": "P-3m1", "property": "magnetocrystalline anisotropy and orbital moments", "method": {"name": "r²SCAN with spin–orbit coupling, in the projected form, by second variation, summed by tetrahedra", "program": "dft", "known_error": "On 20 ferromagnetic metals in our tests, given their measured structures and orders, it had the measured easy direction for 16 and the anisotropy constant within a factor of two for 10, but another order can reverse its sign. r²SCAN has no unique form for spins that can tilt. On 60 random magnets with small cells, in the DFT code but with smearing, older PAW data and coarser k-meshes, the spin–orbit part in its multicollinear form, which we trust less, differed from the projected form's by a median of 21%, and had the other sign for 6. In the projected form, second variation came within 10% of self-consistent runs for 56 of the 58 of those that had both."}, "notes": ["With so heavy an element, second variation can be a third off a self-consistent result.", "The anisotropy is for 0 K, and includes the dipolar energy. We haven't tested the orbital moments against measurements.", "An element's sites are numbered as they come in the structure.", "The remaining notes are on the crystal's structure and ground state.", "r²SCAN can give a metal moments that are too large, or that the real one lacks, and can choose the wrong order."], "values": {"anisotropy_constant_MJ_per_m3": 0.48, "anisotropy_energy_meV_per_magnetic_atom": 0.26, "easy_axis": "c", "direction_is_clear_of_the_k_point_error": true, "spin_magnetisation_T": 0.12, "orbital_moments_μB": {"spins along c": {"Ti1": -0.011, "Ti2": -0.001, "V": 0.029, "Ir": 0.01}, "spins along a": {"Ti1": -0.003, "Ti2": -0.006, "V": 0.018, "Ir": 0.008}}}, "structure": {"cell": {"a": 4.384, "c": 5.315}, "sites": [["Ti", "1a", 0, 0, 0], ["Ti", "2d", "1/3", "2/3", 0.3365], ["V", "1b", 0, 0, 0.5], ["Ir", "2d", "1/3", "2/3", 0.8302]], "relaxed_in": "r²SCAN", "starting_structure": "a guess, made by putting other elements into another crystal's structure, and relaxing or resizing it with learned potentials"}, "ground_state": {"method": "r²SCAN", "program": "dft", "energy_above_hull_meV_per_atom": 0, "magnetic_order": "ferromagnetic"}, "notes_on_the_results": {"notes": ["Spin–orbit coupling is added to the collinear state by second variation. In r²SCAN the spin moments within atomic spheres are Ti1 −0.25, Ti2 −0.12, V 1.26, Ir 0.05 μB.", "The easy axis is c. Spins at right angles to it, along a, cost 0.264 meV per magnetic atom more, so K = 0.48 MJ/m³, to within about 0.05 from the k-points and how they are summed.", "In meV per magnetic atom, the energy along a less that along c is made of +0.327 from spin–orbit coupling in second variation with smearing, −0.056 from removing the smearing and −0.007 from the dipolar fields between the atoms (without a sample's shape). Half the change in each element's spin–orbit energy is Ti −0.044, V +0.007, Ir +0.423. That splits what two elements cause together equally between them, and would add up to the first part if second order were exact.", "Orbital moments are means over a site's atoms, projected on orthogonalised (Löwdin) atomic orbitals, in second variation, and positive where parallel to the atom's spin.", "The anisotropy field 2|K|/M would be 9.7 T and the hardness 6.23, but no field, magnetic hardness or energy product is given as a value where μ₀M is under 0.2 T.", "The dipolar part is summed over the spin density of the run without spin–orbit coupling. It leaves out each atom's field on itself, taking an atom to be all the points that lie nearest to it.", "In its projected form, r²SCAN sees the spin density only along the direction that is being tested, so a tilt of the spins away from that direction has no exchange field.", "The finest k-mesh has 4,200 points. The directions' energies are summed on it by tetrahedra, which have no smearing but converge more slowly with the k-mesh. The density, the spin and orbital moments and the elements' shares have a Gaussian smearing of 0.1 eV. The PAW data and the cutoff, of 627 eV, are the defaults of the DFT code."]}, "run_times": {"this_property": ["r²SCAN single point (6 atoms, 525 k-points, spin-polarised): 25 s on 4 vCPUs (Intel Xeon).", "NumPy and SciPy, dipolar sum over the spin density: 4 s on 4 vCPUs (Intel Xeon).", "r²SCAN single point with force-theorem magnetic anisotropy, continued from the converged state (6 atoms, 525 k-points, 4,200-point k-mesh for the non-self-consistent bands, spin-polarised): 3.7 min on 4 vCPUs (Intel Xeon).", "Together these used 17 vCPU-minutes."]}}